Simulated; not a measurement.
{"reaction": "InF3 + Si2H6 → InHF2 + SiH3SiH2F", "what": "Exchange of ligands in the gas: F on In changes places with H on the Si of Si2H6.", "about": "One reaction of two uncharged molecules in the gas. The first is a precursor for atomic layer or chemical vapour deposition, a fragment of one or the product of its earlier exchanges, and the other a co-reactant, etchant, by-product or radical that it may meet. Such reactions run where doses overlap, and are only analogues of those on a surface. The reaction was listed by rule, so the same pair may react faster in another way, and its molecules may never have been made. Each is taken as a monomer, though some, such as BH3 and many of Al's, dimerise. Formulas show which atoms are joined, and no multiple bonds.", "method": {"program": "PySCF 2.15.1, in Gaussian basis sets with density fitting. Elements beyond Kr have scalar-relativistic core potentials, and lighter ones no relativity.", "search": "The learned potential OrbMol-v2 searched each molecule's shapes, conformers and spins. It sought the path from random guesses with the bonds half made, and by drawing the free molecules together, and followed each saddle down on both sides. Isomers of one complex are taken to interconvert freely.", "structures": "The lowest few forms of each molecule and the lowest path's saddles were relaxed in ωB97X-D3(BJ), in def2-TZVP with def2-SVP on C and H. So were that path's intermediates, and the reactants' complex and the deepest one where the potential binds them by over 34 kJ/mol, in one whole spin. That functional also gave the harmonic vibrations (by finite differences), the dipoles, the Mayer bond orders and the Hirshfeld charges, whose free atoms are spherical, spin-restricted Hartree–Fock ones.", "energies": "Single points on those structures in def2-TZVPD, with no counterpoise correction. ωB97M-V is the main method, and each molecule has the spin that is lowest in it. Open shells are unrestricted, and so is a singlet saddle, pair's complex or molecule with a partly filled d shell, where ωB97X-D3(BJ) finds that lower. Those states were tested for stability only in that functional, from which the others start. The d⁰ molecules of Cr, Ru and Os were tested too, unless a doubt says otherwise, but are taken as open shells only where all four functionals prefer that by 8 kJ/mol or more, since exact exchange favours it. Other singlet molecules are restricted and untested. r²SCAN has no exact exchange, and usually puts barriers too low. Spin–orbit coupling is left out, but for the levels of free O, OH and halogen atoms, which are from separate first-order PBE0 runs in our DFT code.", "CCSD(T)": "On restricted Hartree–Fock orbitals with a frozen core, in def2-TZVPP, plus MP2's change on going to def2-QZVPP. It isn't extrapolated to a complete basis. Transition metals' outer s and p shells, and the d shells of Ga to Br and In to I, are correlated in these valence bases with no counterpoise correction, which overbinds their saddles and complexes (by up to 26 kJ/mol, or 39%, in a few tests in MP2).", "thermal_terms": "Ideal gases at 1 bar, of rigid rotors with unscaled harmonic vibrations, each in one conformer. The entropy of modes under about 100 cm⁻¹ is damped by Grimme's formula. All the methods share these terms.", "rates": "Transition-state theory from the free reactants over each saddle, with Eckart's tunnelling. That is in series with their meeting, as hard spheres 5 Å across, and with the products' parting, by detailed balance with such a meeting (or for a single product, with its falling apart at kT/h). They're forward rates, in the limit of high pressure, with any complex in a steady state. An error of 10 kJ/mol changes one eightfold at 300 °C. The shared entropies' error can be tenfold too, and isn't in the spread."}, "known_errors": ["Against measurements on small molecules, ωB97M-V missed three of our five marks. Its reaction enthalpies are off by 7 kJ/mol on average (8%) in 27 cases with no transition metal, which passed, and by 20 (24%) in 14 with one, which missed. Its 16 rates of abstraction are off threefold on average, which passed. Its 12 other rates are off twentyfold, and their changes between like cases by 106%, which missed. The worst are its only two of transition metals: Ti(NMe2)4 with NH3 is ten million times too slow, for no known reason, and Fe(CO)4 with H2, which changes spin, 20,000 times too fast. Its 20 activation energies are off by 7 kJ/mol (42%), which missed. In that order CCSD(T), which lacks that Ti case, is off by 6%, 16%, elevenfold, eightfold and 21%. Four more cases have no calculated rate. Nearly all the rates are of silanes and germanes, and none is of Mo, W, Ru, Rh or Ir, nor of an exchange between centres, a silylation, an addition to an oxo or a transfer of O.", "In 47 random cases with a rate, most of them small, a separate search from other random starts gave one over ten times higher in 1 (2%), by 300,000 times, and over ten times lower in 2.", "DFT refines only the potential's lowest saddle for a stage, unless that fails. "], "molecules": {"InF3": {"spin": "singlet", "reacting_bonds": ["In–F 1.92 Å, order 0.91"], "charges_e": ["In +0.99"], "dipole_D": 0.01, "symmetry_number": 6}, "Si2H6": {"spin": "singlet", "reacting_bonds": ["Si–H 1.49 Å, order 0.95"], "charges_e": ["Si +0.20"], "dipole_D": 0.0, "symmetry_number": 6}, "InHF2": {"spin": "singlet", "reacting_bonds": ["In–H 1.68 Å, order 0.96"], "charges_e": ["In +0.80"], "dipole_D": 3.53, "symmetry_number": 2}, "SiH3SiH2F": {"spin": "singlet", "reacting_bonds": ["Si–F 1.61 Å, order 1.06"], "charges_e": ["Si +0.33"], "dipole_D": 1.31, "symmetry_number": 1}}, "reaction_enthalpy_at_298_K_kJ_mol": {"ωB97M-V": -103.5, "PW6B95-D3(BJ)": -101.9, "PBE0-D3(BJ)": -99.1, "r²SCAN-D4": -99.3, "CCSD(T)": -98.7, "range": "4.8 kJ/mol, 5% of their mean size", "signs": "agree"}, "of_which_zero_point_kJ_mol": -0.6, "reaction_entropy_at_298_K_J_mol_K": 19.5, "ωB97M-V_reaction_free_energy_at_1_bar_kJ_mol": {"100 °C": -110.9, "200 °C": -112.9, "300 °C": -114.9, "400 °C": -117.0}, "paths": [{"whole_spin": "singlet", "tries": 216, "path": "The lowest found. A lower one may exist.", "stages": [{"saddle_between": "the reactants' complex and the products' complex, by descents in DFT", "imaginary_mode_cm-1": "181i", "enthalpy_over_the_free_reactants_at_298_K_kJ_mol": {"ωB97M-V": -12.6, "PW6B95-D3(BJ)": -15.7, "PBE0-D3(BJ)": -14.1, "r²SCAN-D4": -17.2, "CCSD(T)": -9.2, "range": "8.0 kJ/mol, 58% of their mean size", "signs": "agree"}, "of_which_zero_point_kJ_mol": 3.4, "entropy_at_298_K_J_mol_K": -147.5, "parting": ["In–F 2.10 Å, order 0.38", "Si–H 1.72 Å, order 0.49"], "forming": ["In–H 1.83 Å, order 0.46", "Si–F 1.93 Å, order 0.51"], "other_bonds_between_the_two": ["In–Si 2.95 Å, order 0.19"], "charge_on_the_first_reactants_atoms_e": -0.08, "structure_Å": "In 0.00 0.00 0.00; F 0.45 1.20 1.44; F -1.30 0.88 -1.39; F 1.39 -0.98 -0.90; Si -2.15 -1.42 -3.14; H -3.23 -2.36 -3.53; H -1.96 -0.39 -4.20; H -0.89 -2.16 -2.93; Si -2.70 -0.41 -1.11; H -1.62 -0.84 0.15; H -3.47 -1.47 -0.36; H -3.61 0.75 -0.99"}], "lowest_complexes_found": [{"what": "the products' complex", "enthalpy_over_the_free_reactants_at_298_K_kJ_mol": {"ωB97M-V": -164.8, "PW6B95-D3(BJ)": -159.6, "PBE0-D3(BJ)": -151.5, "r²SCAN-D4": -159.2, "range": "13.3 kJ/mol, 8% of their mean size", "signs": "agree"}, "entropy_at_298_K_J_mol_K": -141.8, "parting": ["In–F 2.29 Å, order 0.19", "Si–H 4.59 Å, order 0.00"], "forming": ["In–H 1.68 Å, order 0.97", "Si–F 1.68 Å, order 0.82"], "charge_on_the_first_reactants_atoms_e": -0.14}, {"what": "the reactants' complex", "enthalpy_over_the_free_reactants_at_298_K_kJ_mol": {"ωB97M-V": -39.7, "PW6B95-D3(BJ)": -40.9, "PBE0-D3(BJ)": -38.1, "r²SCAN-D4": -42.3, "range": "4.2 kJ/mol, 10% of their mean size", "signs": "agree"}, "entropy_at_298_K_J_mol_K": -133.9, "parting": ["In–F 1.96 Å, order 0.74", "Si–H 1.54 Å, order 0.71"], "forming": ["In–H 2.02 Å, order 0.23", "Si–F 2.96 Å, order 0.04"], "other_bonds_between_the_two": ["In–Si 3.10 Å, order 0.15"], "charge_on_the_first_reactants_atoms_e": -0.17}]}], "rates": {"°C": [100, 200, 300, 400], "log10_rate_constant_cm3_per_molecule_and_s": {"ωB97M-V": [-12.5, -12.8, -12.9, -13.1], "PW6B95-D3(BJ)": [-12.0, -12.4, -12.7, -12.8], "PBE0-D3(BJ)": [-12.3, -12.6, -12.8, -12.9], "r²SCAN-D4": [-11.8, -12.3, -12.5, -12.7], "CCSD(T)": [-12.9, -13.2, -13.3, -13.3], "range": [1.1, 0.9, 0.8, 0.6]}, "ωB97M-V_log10_chance_per_collision": [-3.0, -3.3, -3.6, -3.7], "ωB97M-V_limited_at_300_°C_by": "a saddle", "ωB97M-V_tunnelling_factor_at_the_highest_saddle": [1.0, 1.0, 1.0, 1.0]}, "doubts": ["Some of these results are doubtful; see the notes after them."], "notes_on_the_results": {"doubts": ["Its highest saddle lies below the free reactants in electronic energy, where transition-state theory overstates the rate. No barrier was sought on the way into the complex before it."]}, "run_times": ["search over shapes, conformers and spins, with the learned potential OrbMol-v2, 4 runs (4 to 8 atoms): 15 to 21 s each on 4 vCPUs (AMD EPYC, Intel Xeon).", "ωB97X-D3(BJ) relaxations and vibrations, and single points in four functionals, in PySCF, 4 runs (4 to 8 atoms): 51 to 95 s each on 4 vCPUs (AMD EPYC).", "search for a reaction's path, with the learned potential OrbMol-v2, 2 runs (12 atoms): 215 to 438 s each on 16 vCPUs (AMD EPYC, Intel Xeon).", "ωB97X-D3(BJ) saddle search and vibrations, and single points in four functionals, in PySCF (12 atoms): 1,309 s on 8 vCPUs (AMD EPYC).", "ωB97X-D3(BJ) relaxation of a complex, its vibrations, and single points in four functionals, in PySCF, 2 runs (12 atoms): 391 to 568 s each on 8 vCPUs (AMD EPYC).", "CCSD(T) in a triple-zeta basis, and MP2 in that and a quadruple-zeta one, in PySCF (12 atoms): 1,863 s on 16 vCPUs (AMD EPYC).", "CCSD(T) in a triple-zeta basis, and MP2 in that and a quadruple-zeta one, in PySCF, 4 runs (4 to 8 atoms): 53 to 89 s each on 4 vCPUs (AMD EPYC)."]}